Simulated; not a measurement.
{"formula": "RaCl4", "space_group": "C2/m", "property": "band gap", "method": {"name": "HSE06, without phonons or spin–orbit coupling, but for the values that name the coupling", "program": "dft", "known_error": "In our tests on 150 semiconductors to which it gave 1 to 4 eV, HSE06 missed the measured gap by 0.3 eV on average, and was up to about 1 eV too narrow in ionic ones."}, "notes": ["HSE06's band edges were sought on its k-mesh, at points where the ground state's bands lie at or near their edges, and where its own levels pointed to a narrower gap. So a place that symmetry doesn't fix is usually taken from those bands, and is only rough.", "The change that spin–orbit coupling makes to the gap is from HSE06 made self-consistent with it.", "Coordinates of k are in the reciprocal axes of the conventional cell.", "The remaining notes are on the crystal's structure and ground state.", "Nearly all the compounds of Ra from which the hull is built are copies of like elements' compounds, so a missing competing phase is likelier than usual."], "structure": {"cell": {"a": 8.99, "b": 5.302, "c": 6.902, "beta": 122.57}, "sites": [["Ra", "2a", 0, 0, 0], ["Cl", "4i", 0.2553, 0, 0.8125], ["Cl", "4i", 0.426, 0, 0.5767]], "relaxed_in": "r²SCAN+rVV10", "starting_structure": "a guess, made by putting other elements into another crystal's structure, with its cell estimated from like compounds, by learned potentials and a fit to DFT's volumes"}, "values": {"band_gap_eV": 3.82, "gap_type": "indirect", "valence_top_at": "zone-boundary point k = (0, 0, 0.5)", "conduction_bottom_at": "near k = (0.83, 0.03, 0.11)", "least_direct_gap_eV": 3.9, "least_direct_gap_at": "zone-boundary point k = (0.5, 0.5, 0)", "band_gap_with_spin_orbit_eV": 3.79, "least_direct_gap_with_spin_orbit_eV": 3.9}, "ground_state": {"method": "r²SCAN+rVV10", "program": "dft", "energy_above_hull_meV_per_atom": 30, "band_gap_eV": 2.89, "band_gap_with_spin_orbit_eV": 2.88, "magnetic_order": "none"}, "notes_on_the_results": {"notes": ["The remaining notes are on the crystal's structure and ground state.", "The crystal's relaxation began in space group P-1 with 10 atoms in the primitive cell, and ended within 0.03 Å of the higher symmetry of space group C2/m."]}, "run_times": {"this_property": ["HSE06 single point with band energies, 2 runs (5 atoms): 10 s (36 k-points, bands at 2 k-points) and 29 s (60 k-points, bands at 12 k-points) on 16 vCPUs (Intel Xeon).", "HSE06+SOC single point with band energies (5 atoms, 36 k-points, bands at 2 k-points): 4.5 min on 16 vCPUs (Intel Xeon).", "Together these used 82 vCPU-minutes."]}}